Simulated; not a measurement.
{"formula": "LaAu4Al8Ge", "space_group": "I4/mmm", "property": "plasma frequency and Fermi velocity", "method": {"name": "r²SCAN", "program": "The DFT code and BoltzTraP2 26.3.1", "known_error": "In our tests on 28 metals, its plasma frequencies missed the measured ones by 13% in the median and were mostly too high, most of all in the magnets Fe and FeSn, at 1.7 and 2.6 times the measured."}, "notes": ["BoltzTraP2 interpolated the bands from 5152 irreducible k-points. The sums over the Fermi surface are at 300 K, without spin–orbit coupling. The plasma frequency is Drude's, unscreened. All electrons are taken to have one mean free path λ, which isn't calculated. Correlations that make electrons heavier are left out."], "values": {"plasma_frequency_eV": 4.22, "rms_fermi_velocity_1e5_m_per_s": 7.49, "resistivity_times_mean_free_path_1e-16_ohm_m2": 22.4, "lowest_plasma_frequency_eV": 3.2, "highest_plasma_frequency_eV": 4.64, "resistivity_times_mean_free_path_along_best_axis_1e-16_ohm_m2": 18.8, "resistivity_times_mean_free_path_along_worst_axis_1e-16_ohm_m2": 36.5}, "structure": {"cell": {"a": 6.073, "c": 28.672}, "sites": [["La", "4d", 0, 0.5, 0.25], ["Au", "2a", 0, 0, 0], ["Au", "2b", 0, 0, 0.5], ["Au", "4e", 0, 0, 0.2043], ["Au", "8g", 0, 0.5, 0.1039], ["Al", "16m", 0.2473, 0.2473, 0.1539], ["Al", "16m", 0.2497, 0.2497, 0.4483], ["Ge", "4e", 0, 0, 0.2939]], "relaxed_in": "r²SCAN", "starting_structure": "a guess, made by putting other elements into another crystal's structure, and relaxing or resizing it with learned potentials"}, "ground_state": {"method": "r²SCAN", "program": "dft", "energy_above_hull_meV_per_atom": 0, "magnetic_order": "none"}, "notes_on_the_results": {"notes": ["The plasma frequency is 4.64 eV in the ab plane and 3.20 along c, with a root mean square of 4.22. On their own k-mesh, these sums have 0.23 states per eV and atom at the Fermi level.", "The resistivity times λ is 18.8 × 10⁻¹⁶ Ω m² in the ab plane and 36.5 along c, with a harmonic mean of 22.4."]}, "run_times": {"this_property": ["r²SCAN single point with band energies, 20 runs (28 atoms, 100 k-points): from 12 s (bands at 60 k-points) to 3.1 min (bands at 859 k-points) on 16 vCPUs, summing to 34 min.", "BoltzTraP2, band interpolation and Boltzmann transport, 6 runs (28 atoms, 11 bands): from 5 s (22 irreducible k-points) to 27 s (1,872 irreducible k-points) on 4 vCPUs (AMD EPYC), summing to 57 s.", "BoltzTraP2, band interpolation and Boltzmann transport (28 atoms, 11 bands, 5,152 irreducible k-points): 1.9 min on 32 vCPUs (Intel Xeon).", "Together these used 10 vCPU-hours."]}}